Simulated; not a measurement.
{"property": "nucleation of a metal on a surface: a small cluster, flat against heaped", "metal": "Pt", "atoms": 3, "substrate": "Ru(0001), with a quarter layer of O in hcp hollows (2×2)", "series": ["Pt clusters on Ru(0001), with a quarter layer of O in hcp hollows (2×2), by the number of atoms", "Clusters of 3 atoms on Ru(0001), with a quarter layer of O in hcp hollows (2×2), by the metal", "Clusters of 3 Pt atoms, by the substrate"], "slab": "The slab was cut from the bulk crystal, with 4 atomic layers. The lowest 2 are held at the bulk's places. Its cell has 68 atoms.", "method": "Plane-wave PAW DFT, with a dipole correction, a 3×3 k-mesh and 0.15 eV of Gaussian smearing, from which the energies are extrapolated to none. r²SCAN+rVV10 (cutoff 570 eV) chose the structures. RPBE (510 eV) and PBEsol (510 eV) relaxed those again wherever they give a value, with no wider search. All are on r²SCAN+rVV10's lattice. In the DFT code each final energy had a search for lower electronic states with collinear spins, which doesn't try every magnetic order. There is no spin–orbit, zero-point or thermal term, and no vibrations were calculated. The free atom is in each method's lowest state, which needn't be the real atom's.", "search": "The learned potentials PET-MAD-S v1.6.0 and PET-OMat-S v1.0.0 (with D3) and a third one relaxed 370 random, grown and altered starts, and any that split or came within 4.3 Å of its periodic image was dropped. r²SCAN+rVV10 at 450 eV on a 2×2 k-mesh shifted off Γ began to relax 21 of their low structures, and went on with 5, of which 3 had the full settings. A potential also chose some of the relaxations' steps, but every structure here ends on DFT's own forces (at most 0.06 eV/Å, or 0.08 in the other relaxed methods).", "definitions": "A cluster is heaped if an atom sits on top of others, or stands over 1.2 Å above one and clearly further from the slab, so an upright one counts. Any other is called flat, and can be tilted, puckered or even three-dimensional. Either may be a saddle. One under which a bond of the slab has parted counts apart, as reacted. Reactions, alloying and defects weren't searched for. But for their difference, the energies are of the lower of flat and heaped, and a positive binding is a gain.", "known_errors": "This method missed our own marks against measurements. In r²SCAN+rVV10, dimers' binding on metals had a median error of 47% (0.09 eV; always guessing the measured median gives 34%), too strong in 6 of 14, with the right sign in 10 of 11 changes over 0.1 eV. Lone atoms' binding, nearly all on metals, had a median error of 26% (0.53 eV; always guessing the measured median gives 15%), too strong in 21 of 26, with the right sign in 48 of 62 changes over 0.1 eV. Whether the flat cluster of six is the lower gave the observed wetting in 50 of 59 pairs, and wrongly said 'wets' in 9 and 'does not wet' in 0, while guessing that metals alone are wetted gets 50. No nitride, silica or passivated face was among these. A search of twice the effort from another seed, on 25 random pairs of this sort, ended over 0.1 eV lower for 8 of 129 structures and as much higher for 1 (by at most 1.2 eV, or 11% of that one's binding against free atoms). It found 6 forms that the first hadn't, and missed 3. With a denser mesh (and a metal one layer thicker) or a wider sheet, the binding per atom of 12 clusters of four against free atoms moved by at most 0.09 eV (2%). Heaped less flat moved by at most 0.11 eV (10% of its mean size), but for one case whose new search missed the lowest heap, by 2.0 eV.", "doubts": ["Some of these results are doubtful; see the notes after them."], "energies_eV": {"heaped less flat, for the whole cluster (positive if flat is lower)": {"r²SCAN+rVV10": 1.39, "RPBE": 0.86, "PBEsol": 1.39}, "binding per atom, against lone adatoms": {"r²SCAN+rVV10": 0.33, "RPBE": 0.2, "PBEsol": 0.37}, "binding of the last atom, against a lone adatom": {"r²SCAN+rVV10": 0.72, "RPBE": 0.53, "PBEsol": 0.74}, "energy per atom over the bulk metal": {"r²SCAN+rVV10": 0.89, "RPBE": 0.71, "PBEsol": 0.91}, "binding per atom, against free atoms": {"r²SCAN+rVV10": 5.22, "RPBE": 4.11, "PBEsol": 5.5}}, "agreement_on_the_sign": {"heaped less flat, for the whole cluster (positive if flat is lower)": "all 3 methods agree", "binding per atom, against lone adatoms": "all 3 methods agree"}, "reacted_over_the_lowest_intact_in_r²SCAN+rVV10_eV": 0.0, "structures_in_r²SCAN+rVV10": {"surface_cell_ang": [[10.79, 0.0], [-5.39, 9.34]], "flat": {"shape": "a line", "raised_atoms": 0, "distances_between_neighbours_ang": [2.56, 2.58], "each_atom's_nearest_in_the_slab_ang": ["Ru 2.54, Ru 2.57, Ru 2.77", "Ru 2.58, Ru 2.62, Ru 2.67", "Ru 2.57, Ru 2.60, Ru 2.66, O 2.95"], "heights_over_the_clean_slab's_highest_atom_but_H_ang": [0.99, 0.97, 0.97], "largest_move_of_a_slab_atom_but_H_ang": 0.18, "bader_charge_e": -0.62, "atoms'_Hirshfeld_moments_muB": [0.0, 0.0, 0.0], "moment_of_the_cell_muB": 0.0, "work_function_eV": 4.85, "binding_within_the_cluster_lifted_off_and_frozen_eV": 5.74, "binding_of_that_frozen_cluster_to_the_slab_eV": 9.92, "distance_to_its_periodic_image_ang": 5.7, "atoms_from_its_middle_ang": ["Pt -1.33 2.20 0.01", "Pt 0.03 0.01 -0.01", "Pt 1.31 -2.20 0.00"], "nearest_slab_atoms_ang": ["Ru -2.63 1.55 -2.08", "Ru 0.08 -3.13 -2.06", "Ru 0.01 1.59 -2.09", "Ru -1.33 -0.70 -2.09", "Ru 1.41 -0.75 -2.16", "Ru 2.69 -3.13 -2.08", "Ru -1.30 3.90 -2.16", "O -1.47 -2.39 -0.99", "O -4.12 2.38 -0.97", "O 4.17 -2.29 -0.97", "O 1.53 2.44 -1.00"]}, "heaped": {"shape": "planar", "raised_atoms": 1, "distances_between_neighbours_ang": [2.45, 2.46], "each_atom's_nearest_in_the_slab_ang": ["Ru 2.44, Ru 2.59, Ru 2.68", "Ru 2.52, Ru 2.52, Ru 2.71", "O 3.59"], "heights_over_the_clean_slab's_highest_atom_but_H_ang": [0.89, 1.0, 2.64], "largest_move_of_a_slab_atom_but_H_ang": 0.14, "bader_charge_e": -0.5, "atoms'_Hirshfeld_moments_muB": [0.0, 0.0, 0.0], "moment_of_the_cell_muB": 0.0, "work_function_eV": 5.23, "binding_within_the_cluster_lifted_off_and_frozen_eV": 6.15, "binding_of_that_frozen_cluster_to_the_slab_eV": 8.12, "distance_to_its_periodic_image_ang": 7.4, "atoms_from_its_middle_ang": ["Pt 1.15 -1.32 -0.62", "Pt -1.23 1.30 -0.51", "Pt 0.08 0.02 1.13"], "nearest_slab_atoms_ang": ["Ru 1.25 -0.08 -2.72", "Ru -1.49 -0.03 -2.64", "Ru -0.17 2.19 -2.62", "Ru -0.06 -2.49 -2.58", "Ru 2.55 -2.49 -2.57", "Ru -2.72 2.19 -2.59", "O -1.58 -1.73 -1.52", "O 4.04 -1.65 -1.48", "O 1.30 3.03 -1.51"]}, "reacted": {"shape": "planar", "distances_between_neighbours_ang": [2.54, 2.76, 2.79], "each_atom's_nearest_in_the_slab_ang": ["O 2.04", "Ru 2.56, Ru 2.57, Ru 2.64", "Ru 2.56, Ru 2.62, Ru 2.76"], "heights_over_the_clean_slab's_highest_atom_but_H_ang": [0.85, 0.92, 0.97], "slab_bonds_parted": {"O–Ru": 2}, "largest_move_of_a_slab_atom_but_H_ang": 2.11, "bader_charge_e": -0.46, "atoms'_Hirshfeld_moments_muB": [0.0, 0.0, 0.0], "moment_of_the_cell_muB": 0.0, "work_function_eV": 4.99, "distance_to_its_periodic_image_ang": 8.0, "atoms_from_its_middle_ang": ["Pt 0.10 -1.50 -0.06", "Pt -1.44 0.79 0.00", "Pt 1.34 0.71 0.06"], "nearest_slab_atoms_ang": ["O -0.78 -3.31 -0.45", "Ru 1.39 -2.20 -2.12", "Ru -0.08 0.25 -2.09", "Ru 2.59 0.19 -2.12", "Ru -2.76 0.16 -2.11", "Ru -1.55 -2.23 -1.99", "Ru -1.40 2.50 -2.01", "Ru 1.20 2.50 -2.03", "O 2.62 3.32 -0.90", "O -2.84 3.38 -0.91"]}}, "lone_adatom": {"binding_against_the_free_atom_eV": {"r²SCAN+rVV10": 4.89, "RPBE": 3.92, "PBEsol": 5.14}, "in_r²SCAN+rVV10": {"each_atom's_nearest_in_the_slab_ang": ["Ru 2.56, Ru 2.56, Ru 2.56"], "heights_over_the_clean_slab's_highest_atom_but_H_ang": [0.97], "largest_move_of_a_slab_atom_but_H_ang": 0.06, "bader_charge_e": -0.26, "atoms'_Hirshfeld_moments_muB": [0.0], "moment_of_the_cell_muB": 0.0, "work_function_eV": 4.95}}, "free_atom's_unpaired_electrons": {"r²SCAN+rVV10": 2.0, "RPBE": 2.0, "PBEsol": 2.0}, "bulk_metal_cohesive_energy_eV": {"r²SCAN+rVV10": 6.11, "RPBE": 4.83, "PBEsol": 6.41}, "clean_slab_in_r²SCAN+rVV10": {"work_function_eV": 5.3}, "other_runs": "Those of the lone adatom, the clean slab and the other references are in this pair's record of two atoms, and each smaller cluster's in its own.", "notes_on_the_results": {"doubts": ["With 2 Pt a reacted structure lies lower in r²SCAN+rVV10, so the intact ones that the energies use are only metastable.", "The program questioned the state or energy of the flat cluster in r²SCAN+rVV10 (unconfirmed_nonmagnetic_state) and the free atom in PBEsol (fractionally_occupied_shell).", "The clean slab is magnetic in r²SCAN+rVV10, which may be an artefact, and the energies there include whatever of that magnetism the metal quenches."]}, "run_times": ["relaxations with a learned potential, and not DFT, 4 runs (71 atoms): 1 to 14 s each on one shared H100.", "search for a cluster's structures on the learned potential PET-MAD-S v1.6.0 (71 atoms): 517 s on 8 vCPUs (AMD EPYC).", "search for a cluster's structures on the learned potential PET-OMat-S v1.0.0 (71 atoms): 323 s on 8 vCPUs (AMD EPYC).", "r²SCAN+rVV10 points of a first look at a cluster, in the DFT code, 11 runs (71 atoms): 64 to 252 s each on 8 vCPUs (AMD EPYC, AMD EPYC 9755, Intel Xeon).", "r²SCAN+rVV10 points of a first look at a cluster (first steps chosen on PET-MAD-S v1.6.0, corrected to them), in the DFT code, 4 runs (71 atoms): 85 to 255 s each on 8 vCPUs (AMD EPYC, Intel Xeon).", "r²SCAN+rVV10 points of a first look at a cluster (first steps chosen on PET-OMat-S v1.0.0, corrected to them), in the DFT code, 6 runs (71 atoms): 82 to 166 s each on 8 vCPUs (AMD EPYC, AMD EPYC 9755).", "r²SCAN+rVV10 points that relax a cluster (first steps chosen on PET-OMat-S v1.0.0, corrected to them), in the DFT code, 2 runs (71 atoms): 422 to 918 s each on 8 vCPUs (AMD EPYC, Intel Xeon).", "r²SCAN+rVV10 points that relax a cluster, with the search for lower states (first steps chosen on PET-MAD-S v1.6.0, corrected to them), in the DFT code, 2 runs (71 atoms): 2,944 to 5,787 s each on 16 vCPUs (AMD EPYC).", "r²SCAN+rVV10 points that relax a cluster, with the search for lower states, in the DFT code (71 atoms): 4,102 s on 16 vCPUs (Intel Xeon).", "RPBE points that relax a cluster, with the search for lower states (first steps chosen on PET-MAD-S v1.6.0, corrected to them), in the DFT code, 2 runs (71 atoms): 586 to 829 s each on 16 vCPUs (Intel Xeon, Intel Xeon 6975P-C).", "PBEsol points that relax a cluster, with the search for lower states (first steps chosen on PET-MAD-S v1.6.0, corrected to them), in the DFT code, 2 runs (71 atoms): 441 to 728 s each on 16 vCPUs (AMD EPYC 9755, Intel Xeon).", "r²SCAN+rVV10 single points of a cluster lifted off its slab, with the search for lower states, in the DFT code, 2 runs (3 atoms): 1,019 to 1,112 s each on 8 vCPUs (AMD EPYC 9755, Intel Xeon)."]}